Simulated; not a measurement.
{"formula": "La11Pd4Ge6", "space_group": "C2/m", "property": "orbital make-up of the electronic states", "method": {"name": "r²SCAN, with Löwdin's projections of the states", "program": "our DFT code", "known_error": "In our tests on 61 crystals, our DFT code and VASP agreed within 0.05 eV on a centre and 1 point on a share nine times in ten, but another choice of orbitals often changes a share by 10 to 60% of itself, and typically moves a centre by 0.1 eV, or by 0.3 for an early metal's d and 0.7 for a metal's p."}, "notes": ["Our DFT code projects the states on free atoms' orbitals, made orthogonal by Löwdin's method, and our own script averages over energy, so counts and shares are approximate.", "A shell's centre is the mean energy of the middle 80% of its filled states, over all its element's atoms, and its marks are the means around their 10% and 90% points. Its count includes its share of the bonds, so a formally empty shell has one too.", "Energies are from the Fermi level, and states are counted down to −12 eV, or −17 for La 5d, Ge 4s and Ge 4p. A shell may have gaps between its marks, so its centre is a mean and needn't be a level. Weight in a distant band can pull a mark far out, and the centre too.", "Densities of states are of both spins, and are converged to about 5%, except beside narrow peaks and in dips. Those at the Fermi level are averaged over about 0.1 eV, so beside a steep edge they take in its tail.", "The rest of the states lies in shells that aren't named, such as most elements' outer s, or in no orbital, as between the atoms. Most metals' empty p shells aren't projected on, so their neighbours' counts and shares take in part of that weight.", "The d shell of La is wide enough to take in part of the neighbours' states, so its weight in the filled states and at the Fermi level can be too high.", "The f shell of La is empty in the free atom, so its count is mixed in from other states, and its weight in the filled states and at the Fermi level depends much on the projection."], "values": {"filled_shells": {"La 5d": {"electrons_per_atom": 2.0, "centre_eV": -1.78, "lower_mark_eV": -5.5, "upper_mark_eV": -0.3}, "La 4f": {"electrons_per_atom": 0.2, "centre_eV": -1.49, "lower_mark_eV": -4.3, "upper_mark_eV": -0.3}, "Pd 4d": {"electrons_per_atom": 9.2, "centre_eV": -3.46, "lower_mark_eV": -4.3, "upper_mark_eV": -2.1}, "Ge 4s": {"electrons_per_atom": 1.4, "centre_eV": -7.96, "lower_mark_eV": -8.4, "upper_mark_eV": -6.1}, "Ge 4p": {"electrons_per_atom": 3.0, "centre_eV": -1.63, "lower_mark_eV": -3.4, "upper_mark_eV": -0.6}}, "states_at_the_fermi_level_per_eV_per_atom": 0.54, "mean_states_per_eV_per_atom_in_ranges_from_the_fermi_level": {"−1.5 to 0 eV": 0.84, "−0.3 to 0 eV": 0.47, "0 to 0.3 eV": 0.66, "0 to 1.5 eV": 0.91}, "shares_at_the_fermi_level_percent": {"La 5d": 70, "Ge 4p": 9, "La 4f": 6, "Pd 4d": 4, "the rest": 11}, "states_at_the_fermi_level_per_eV_per_atom_of_its_element": {"La 5d": 0.73, "La 4f": 0.058, "Pd 4d": 0.1, "Ge 4s": 0.007, "Ge 4p": 0.17}}, "structure": {"cell": {"a": 18.793, "b": 4.484, "c": 14.428, "beta": 106.5}, "sites": [["La", "2a", 0, 0, 0], ["La", "4i", 0.0939, 0, 0.2799], ["La", "4i", 0.1411, 0, 0.8478], ["La", "4i", 0.2151, 0, 0.5974], ["La", "4i", 0.3381, 0, 0.898], ["La", "4i", 0.4513, 0, 0.3762], ["Pd", "4i", 0.0622, 0, 0.4713], ["Pd", "4i", 0.2481, 0, 0.0565], ["Ge", "4i", 0.2643, 0, 0.2436], ["Ge", "4i", 0.3692, 0, 0.5558], ["Ge", "4i", 0.4849, 0, 0.1489]], "relaxed_in": "r²SCAN", "starting_structure": "a guess, made by putting other elements into another crystal's structure, and relaxing or resizing it with learned potentials"}, "ground_state": {"method": "r²SCAN", "program": "our DFT code", "energy_above_hull_meV_per_atom": 42, "magnetic_order": "none"}, "notes_on_the_results": {"notes": ["Within 1.5 eV of the Fermi level the density of states, per eV and atom and averaged over about 0.1 eV, is highest (1.23) at the upper end of that range. Within 1.5 eV of the Fermi level it is lowest (0.38) at −0.10 eV."]}, "run_times": {"this_property": ["Our DFT code, r²SCAN single point with density of states (21 atoms, 192 k-points, 1,125-point k-mesh for the density of states): 11 min on 16 vCPUs (Intel Xeon)."]}}